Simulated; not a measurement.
{"series": "N₂ molecules in amorphous In–Ga–Zn oxide (In:Ga:Zn = 10:1:1)", "what_changes": "the site", "about": "These values are gathered from the members' own records, and the series may have further members that aren't given here. A pair of members is compared in the methods that have both. The methods disagree on it if two put it in opposite orders, each by more than any stated margin, and it's otherwise too close to tell if one is within that margin. Signs are counted likewise. A percentage is null where the mean size is within the margin. Agreement between methods doesn't show that they're right.", "quantities": [{"quantity": "the barrier of the lowest hop found at charge 0 (N₂ moves to another place), in eV", "methods_and_checks": ["Plane-wave PAW DFT in our DFT code, in periodic amorphous cells of about 72 metal atoms that a learned potential quenched and r²SCAN relaxed. r²SCAN found the structures, and the hybrids are single points there. DD-PBE0 has 1/ε∞ of exact exchange, and HISS is a double range-separated hybrid. Each site is an O that was chosen beside its cell's widest void. \"HSE06, relaxed\" is no single point, but has each structure converged again in HSE06. At each charge DFT relaxed starting structures about the site. Where a first round of those gave a form of the wanted sort, with an even number of electrons, a learned potential proposed more. The lowest form of that sort was taken, which needn't be the lowest in the cell. Where hops were searched, it then settled, step by step, into any lower minimum that it reaches with its charge kept, either over less than 0.2 eV or, if that minimum is no hop away, by a way no higher than its lowest hop. The film wasn't annealed about it. Only whole, neutral N₂ was searched. The first starts lay within about 3.5 Å of the chosen O, and were followed wherever they relaxed to. No dispersion correction was added, which would lower a molecule's energy in the film. Its turning and rattling are treated as harmonic vibrations, which is crude in a wide void. A hop moves the defect by over 1.5 Å, or changes which anions are bonded to each other. It keeps its charge all the way, and in r²SCAN has a barrier back of at least 0.15 eV. Ways on which the charge leaves for a band weren't aimed at, and don't count. A hop may only cross the void that it's in, and leaving that can take several times as much, so the lowest doesn't show how mobile it is. It starts beside its cell's widest void, so the barriers to leaving that are probably higher than those between narrower places. A hop's barrier is r²SCAN's highest saddle over the start, with no zero-point energy or correction for images. Where it has several, those within 0.1 eV of that one were tested too, and some lower ones, as where its prefactor is large. Its rate adds the waiting time over any of them that lengthens the wait by a quarter or more in some method. An untested one may still be the slowest. A rate is along that one way, and counts no time in any minimum but the start. A hop's end may fall further. A single hop may be undone, so these aren't the activation energies of diffusion. A hop is a site's lowest of its sort in r²SCAN, even where the defect would sooner ionise. A site has no value where none of that sort was converged, and may have none where its search suggests a lower one, so those that have one needn't be typical. Nor has it one in a method in which the hop is shallow, with a filled level at its start or a counted saddle over the conduction edge or within 0.3 eV of it. Of a site's hops that end with the same sort of bonds among anions, only the lowest counts, and none does where a lower way was left unjoined. At 14 sites of seven such defects in two compositions, r²SCAN's search was repeated with about twice the starts and paths. Two, of F and Cl in an O's place, found lower starts and hadn't ended. Of the others' 14 lowest barriers, eight stayed within 0.05 eV, and six fell, by 3 to 23%, so a lower hop is often missed. Converged again in cells four times as large, in r²SCAN at the lower cutoff, 13 barriers moved by 0.06 eV (root mean square; 4% of their mean), and one of them by about 20%. Another, which moves 26 atoms, didn't converge there. At the same structures, 94 r²SCAN barriers, none of them O₂'s, differed in VASP by 0.05 eV (root mean square; 4% of their mean), and the oxide ion's by 9%. Against the RPA at the same structures, 131 barriers of F, Cl, N₂ and the oxide ion differed by 8% in r²SCAN, 4% in HSE06, 5% in DD-PBE0 and 14% in HISS (root mean squares, over their mean of 1.3 eV). These defects' prefactors weren't tested, and nor was the harmonic approximation. We know of no measured barrier or rate that is surely this defect's, so these values are unchecked."], "members": [{"member": "cell 1, site 138", "r²SCAN": 2.31, "HSE06": 2.25, "DD-PBE0": 2.24, "HISS": 2.16, "HSE06, relaxed": 2.25}, {"member": "cell 2, site 129", "r²SCAN": 1.84, "HSE06": 1.85, "DD-PBE0": 1.85, "HISS": 1.88, "HSE06, relaxed": 1.85}, {"member": "cell 3, site 117", "r²SCAN": 0.91, "HSE06": 0.78, "DD-PBE0": 0.79, "HISS": 0.76, "HSE06, relaxed": 0.82}, {"member": "cell 4, site 165", "r²SCAN": 0.41, "HSE06": 0.38, "DD-PBE0": 0.38, "HISS": 0.36}, {"member": "cell 5, site 114", "r²SCAN": 1.08, "HSE06": 0.81, "DD-PBE0": 0.81, "HISS": 0.48, "HSE06, relaxed": 0.8}, {"member": "cell 6, site 116", "r²SCAN": 1.75, "HSE06": 1.78, "DD-PBE0": 1.78, "HISS": 1.83}, {"member": "cell 7, site 142", "r²SCAN": 1.28, "HSE06": 1.3, "DD-PBE0": 1.31, "HISS": 1.48}], "agreement": {"margin": 0.05, "all methods": {"on_each_member's_sign": {"agree": 7, "disagree": 0}, "on_each_pair's_order": {"agree": 19, "disagree": 1, "too_close_to_tell": 1}}, "HSE06 against r²SCAN": {"on_each_member's_sign": {"agree": 7, "disagree": 0}, "on_each_pair's_order": {"agree": 20, "disagree": 0, "too_close_to_tell": 1}, "mean_difference": -0.0614, "mean_absolute_difference_as_percent_of_the_mean_size": 5.7, "mean_absolute_difference_in_changes_between_members_as_percent_of_their_mean_size": 15.4}, "DD-PBE0 against r²SCAN": {"on_each_member's_sign": {"agree": 7, "disagree": 0}, "on_each_pair's_order": {"agree": 20, "disagree": 0, "too_close_to_tell": 1}, "mean_difference": -0.06, "mean_absolute_difference_as_percent_of_the_mean_size": 5.8, "mean_absolute_difference_in_changes_between_members_as_percent_of_their_mean_size": 15.6}, "HISS against r²SCAN": {"on_each_member's_sign": {"agree": 7, "disagree": 0}, "on_each_pair's_order": {"agree": 19, "disagree": 1, "too_close_to_tell": 1}, "mean_difference": -0.09, "mean_absolute_difference_as_percent_of_the_mean_size": 13.3, "mean_absolute_difference_in_changes_between_members_as_percent_of_their_mean_size": 37.1}, "HSE06, relaxed against r²SCAN": {"on_each_member's_sign": {"agree": 4, "disagree": 0}, "on_each_pair's_order": {"agree": 5, "disagree": 0, "too_close_to_tell": 1}, "mean_difference": -0.105, "mean_absolute_difference_as_percent_of_the_mean_size": 7.2, "mean_absolute_difference_in_changes_between_members_as_percent_of_their_mean_size": 18.1}}}, {"quantity": "the formation energy at charge 0, in eV", "methods_and_checks": ["Plane-wave PAW DFT in our DFT code, in periodic amorphous cells of about 72 metal atoms that a learned potential quenched and r²SCAN relaxed. r²SCAN found the structures, and the hybrids are single points there. DD-PBE0 has 1/ε∞ of exact exchange, and HISS is a double range-separated hybrid. Each site is an O that was chosen beside its cell's widest void. \"HSE06, relaxed\" is no single point, but has each structure converged again in HSE06. At each charge DFT relaxed starting structures about the site. Where a first round of those gave a form of the wanted sort, with an even number of electrons, a learned potential proposed more. The lowest form of that sort was taken, which needn't be the lowest in the cell. Where hops were searched, it then settled, step by step, into any lower minimum that it reaches with its charge kept, either over less than 0.2 eV or, if that minimum is no hop away, by a way no higher than its lowest hop. The film wasn't annealed about it. Only whole, neutral N₂ was searched. The first starts lay within about 3.5 Å of the chosen O, and were followed wherever they relaxed to. No dispersion correction was added, which would lower a molecule's energy in the film. Its turning and rattling are treated as harmonic vibrations, which is crude in a wide void. A formation energy counts from the free molecule at rest. A site that has no such form, as one that traps nothing, has no value. At 30 sites of ten such defects in three compositions, r²SCAN's search was repeated with up to twice the starts and other random shakes. Of their 55 forms, 51 kept their energy within 0.05 eV. The other four differed by 0.3 to 0.5 eV (20 to 35% of r²SCAN's mean gap), two each way, so a search can miss a lower form. In cells four times as large, relaxed again in r²SCAN at the lower cutoff and with no new search, 55 formation energies moved by 0.13 eV, and 39 levels by 0.12 (root mean squares; both about 9% of that gap). Those of charged added O, of two holes and of two trapped electrons moved by up to 0.5. At the same structures, 16 r²SCAN levels differed in VASP by 0.04 eV, and 47 formation energies by 0.08 (root mean squares; 3 and 6% of that gap). No energy or level of this defect in an amorphous film was compared with a measurement, so those and their trends with composition are unchecked."], "members": [{"member": "cell 1, site 138", "r²SCAN": 0.39, "HSE06": 0.76, "DD-PBE0": 0.75, "HISS": 0.64, "HSE06, relaxed": 0.76}, {"member": "cell 2, site 129", "r²SCAN": 1.47, "HSE06": 1.84, "DD-PBE0": 1.82, "HISS": 1.7, "HSE06, relaxed": 1.82}, {"member": "cell 3, site 117", "r²SCAN": 1.54, "HSE06": 2.01, "DD-PBE0": 1.99, "HISS": 1.9, "HSE06, relaxed": 2.01}, {"member": "cell 4, site 165", "r²SCAN": 1.12, "HSE06": 1.5, "DD-PBE0": 1.48, "HISS": 1.36, "HSE06, relaxed": 1.5}, {"member": "cell 5, site 114", "r²SCAN": 1.37, "HSE06": 1.75, "DD-PBE0": 1.73, "HISS": 1.67, "HSE06, relaxed": 1.75}, {"member": "cell 6, site 116", "r²SCAN": 0.82, "HSE06": 1.21, "DD-PBE0": 1.19, "HISS": 1.1, "HSE06, relaxed": 1.2}, {"member": "cell 7, site 142", "r²SCAN": 1.12, "HSE06": 1.55, "DD-PBE0": 1.53, "HISS": 1.42}], "agreement": {"margin": 0.05, "all methods": {"on_each_member's_sign": {"agree": 7, "disagree": 0}, "on_each_pair's_order": {"agree": 19, "disagree": 0, "too_close_to_tell": 2}}, "HSE06 against r²SCAN": {"on_each_member's_sign": {"agree": 7, "disagree": 0}, "on_each_pair's_order": {"agree": 20, "disagree": 0, "too_close_to_tell": 1}, "mean_difference": 0.399, "mean_absolute_difference_as_percent_of_the_mean_size": 35.6, "mean_absolute_difference_in_changes_between_members_as_percent_of_their_mean_size": 8.6}, "DD-PBE0 against r²SCAN": {"on_each_member's_sign": {"agree": 7, "disagree": 0}, "on_each_pair's_order": {"agree": 20, "disagree": 0, "too_close_to_tell": 1}, "mean_difference": 0.38, "mean_absolute_difference_as_percent_of_the_mean_size": 34.0, "mean_absolute_difference_in_changes_between_members_as_percent_of_their_mean_size": 8.2}, "HISS against r²SCAN": {"on_each_member's_sign": {"agree": 7, "disagree": 0}, "on_each_pair's_order": {"agree": 19, "disagree": 0, "too_close_to_tell": 2}, "mean_difference": 0.28, "mean_absolute_difference_as_percent_of_the_mean_size": 25.0, "mean_absolute_difference_in_changes_between_members_as_percent_of_their_mean_size": 11.2}, "HSE06, relaxed against r²SCAN": {"on_each_member's_sign": {"agree": 6, "disagree": 0}, "on_each_pair's_order": {"agree": 15, "disagree": 0}, "mean_difference": 0.388, "mean_absolute_difference_as_percent_of_the_mean_size": 34.7, "mean_absolute_difference_in_changes_between_members_as_percent_of_their_mean_size": 7.9}}}]}